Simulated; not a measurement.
{"material": "P6₃/mmc WS₂(0001) on Fm-3m CeO₂(111)", "family": "junctions of semiconductors and insulators", "design": {"substrate": "CeO2", "film": "WS2", "fit": 1}, "method": "One abrupt interface between two stoichiometric slabs in vacuum, at 0 K, with the film strained to the substrate. Indices are on the axes of each space group's standard setting. Each crystal was relaxed beforehand in r²SCAN+rVV10 in VASP. The learned potential PET-MAD ranked its faces and endings, and with D3 chose the arrangement, and but for magnetic metals and some other magnets set the film's thinning and inner displacements and each slab's far face, which DFT holds as they are. r²SCAN+rVV10 in our DFT code (PAW, 480 eV, dipole correction) relaxed up to 6 Å on each side of the interface, and the same atoms of each slab alone, for up to three pairs of endings. The values are those of the pair with the highest work of separation less the cost of its two cuts, which is the potential's less what the bare slabs gain in DFT. Band edges are those of the unstrained bulk crystals in HSE06, plus any spin–orbit shift from r²SCAN in VASP, lined up by the atoms' potentials in each slab's middle, and followed to the interface along any field there.", "check_against_measurements": {"summary": "The valence offsets were compared with published measurements on 103 pairs, whatever face was measured, and the conduction offsets on 40, many of them derived from measured gaps. They were 0.91 and 0.93 eV off (root mean square). Half of the valence offsets were within 0.38 eV, but 19 missed by over 1 eV, and the worst by 3.9 eV. Sorted afterwards, those with a face that is said to be made neutral by a partly filled plane, or with a warning of a field, did no better than predicting no change, and those with a gap of over 6 eV were about 1.2 eV off. The work and the dipole are unchecked. About a fifth of the library was added after this comparison: most of its magnets, ordered alloys and semimetals, every crystal of over 24 atoms, and those with Pr, Nd or a noble gas.", "properties": {"valence offset": {"bar": "missed, with a mean error in a change of 0.92 eV, against a bar of 0.35 and 1.76 for predicting no change", "least_change_taken_as_resolved": "0.95 eV"}, "conduction offset": {"bar": "missed, with a mean error in a change of 0.70 eV, against a bar of 0.35 and 1.42 for predicting no change", "least_change_taken_as_resolved": "0.95 eV"}}}, "warnings": ["Nothing tests how far the two crystals would react in time, or whether this interface could be grown. Other faces, endings or oxygen contents can give very different values."], "substrate": {"formula": "CeO2", "space_group": "Fm-3m", "lattice_lengths_A": [5.422, 5.422, 5.422], "face": "(111)", "cells_in_the_ending": 1, "outer_planes_before_relaxing": "O, Ce at 0.8 Å, O at 1.6 Å", "on_the_relaxed_bare_face": "each element's outermost atom lies at a depth of 0.0 Å for O and 0.8 Å for Ce", "hse06_gap_eV": 3.48, "r2scan_rvv10_gap_without_spin_orbit_coupling_eV": 2.23, "spin_orbit_coupling_included": true, "bare_ionisation_energy_eV": 7.22, "bare_electron_affinity_eV": 3.74}, "film": {"formula": "WS2", "space_group": "P6_3/mmc", "lattice_lengths_A": [3.167, 3.167, 12.419], "face": "(0001)", "cells_in_the_ending": 1, "outer_planes_before_relaxing": "S, W at 1.6 Å", "on_the_relaxed_bare_face": "each element's outermost atom lies at a depth of 0.0 Å for S and 1.5 Å for W", "note": "The lattice lengths are the unstrained crystal's, and the bare levels the strained film's.", "hse06_gap_eV": 1.5, "r2scan_rvv10_gap_without_spin_orbit_coupling_eV": 1.11, "spin_orbit_coupling_included": true, "bare_ionisation_energy_eV": 5.71, "bare_electron_affinity_eV": 4.2}, "fit": "4 cells of WS₂(0001) on 3 of CeO₂(111), with [2-1-10] along [1-21], in 38.2 Å² and 102 atoms; the film is strained by +4.8% and +4.8% in the plane and −1.7% along its normal", "values": {"valence_offset_eV": 1.5, "conduction_offset_eV": -0.47, "work_of_separation_J_per_m2": 0.35, "shortest_distance_across_A": 3.03, "interface_dipole_eV": -0.01, "alignment": "straddling (type I), with the lower conduction edge in WS₂ and the higher valence edge in WS₂"}, "standard_errors": {}, "definitions": {"valence_offset_eV": "The film's valence edge less the substrate's.", "conduction_offset_eV": "The film's conduction edge less the substrate's.", "work_of_separation_J_per_m2": "The energy to part the interface into two relaxed slabs, with the film still strained.", "shortest_distance_across_A": "The shortest distance between an atom of the substrate and one of the film.", "interface_dipole_eV": "How far joining raises the film's levels against the substrate's, from where a common vacuum level puts them."}, "search": ["the learned potential PET-MAD, with D3's dispersion, relaxed 32 placings, and has a work of separation of 0.47 J/m² for this one", "CeO₂ ends, before relaxing and in one cell of its face, in O, Ce at 0.8 Å, O at 1.6 Å", "WS₂ ends, before relaxing and in one cell of its face, in S, W at 1.6 Å"], "other_endings": [], "bonding": "shortest distance across 3.03 Å (S–O, the film's atom first); contacts within 1.17 times their covalent radii and 0.7 Å of both atoms' shortest: none", "structure": {"cell_A": [[0.0, 6.641, 0.0], [-5.751, -3.32, 0.0], [0.0, 0.0, 56.0]], "symbols": "O Ce O O Ce O O Ce O O Ce O O Ce O O Ce O O Ce O O Ce O O Ce O O Ce O O Ce O O Ce O O Ce O O Ce O O Ce O O Ce O O Ce O O Ce O S W S S W S S W S S W S S W S S W S S W S S W S S W S S W S S W S S W S S W S S W S S W S S W S", "substrate_atoms": 54, "positions_from_the_learned_potential_A": [[-3.83, 0.0, 7.4], [-1.92, 1.11, 8.15], [-3.83, 2.21, 8.95], [-1.92, 1.11, 10.47], [-3.84, 2.22, 11.27], [-3.83, -0.0, 12.04], [-3.83, 2.21, 13.61], [-3.83, 0.0, 14.39], [-1.92, 1.11, 15.17], [-3.83, 0.0, 16.74], [-1.92, 1.11, 17.52], [-3.83, 2.21, 18.3], [-1.92, 1.11, 19.86], [-3.83, 2.21, 20.65], [-3.83, 0.0, 21.43], [-3.83, 2.22, 22.97], [-3.85, -0.01, 23.76], [-1.86, 1.14, 24.47], [-5.75, 3.32, 7.4], [-3.83, 4.43, 8.15], [-5.75, -1.11, 8.95], [-3.83, -2.21, 10.47], [-0.0, 2.22, 11.27], [-5.75, 3.32, 12.04], [0.0, 2.21, 13.61], [-0.0, 0.0, 14.39], [-3.83, 4.43, 15.17], [-0.0, 0.0, 16.74], [-3.83, -2.21, 17.52], [0.0, 2.21, 18.3], [-3.84, -2.21, 19.86], [-5.75, -1.11, 20.63], [-5.75, 3.31, 21.43], [-0.0, 2.22, 22.91], [-5.75, -3.3, 23.76], [-3.9, -2.18, 24.47], [-1.91, 3.32, 7.4], [-5.75, 1.11, 8.15], [-1.92, 5.54, 8.95], [-5.75, 1.11, 10.47], [-1.92, -1.1, 11.27], [-1.92, 3.32, 12.04], [-1.92, 5.53, 13.61], [-1.92, 3.32, 14.39], [-5.75, 1.11, 15.17], [-1.92, 3.32, 16.74], [0.0, 4.43, 17.52], [-1.92, 5.53, 18.3], [-5.75, 1.11, 19.86], [-1.92, -1.11, 20.65], [-1.92, 3.32, 21.42], [-1.92, 5.53, 22.96], [-1.9, 3.31, 23.75], [-0.0, 4.36, 24.47], [-1.9, 2.26, 48.6], [-2.85, 3.92, 47.08], [-1.9, 2.27, 45.56], [-2.85, 3.91, 42.48], [-1.89, 2.25, 40.96], [-2.85, 3.91, 39.45], [-1.9, 2.25, 36.38], [-2.85, 3.91, 34.86], [-1.89, 2.25, 33.34], [-2.84, 3.9, 30.25], [-1.88, 2.23, 28.73], [-2.83, 3.89, 27.23], [-1.9, -1.06, 48.6], [-2.85, 0.6, 47.08], [-1.9, -1.05, 45.56], [-2.85, 0.59, 42.48], [-1.89, -1.07, 40.96], [-2.85, 0.59, 39.45], [-1.9, -1.07, 36.38], [-2.85, 0.59, 34.86], [-1.89, -1.07, 33.34], [-2.85, 0.58, 30.25], [-1.89, -1.08, 28.74], [-2.87, 0.57, 27.23], [-4.77, 0.6, 48.6], [-5.73, 2.26, 47.08], [-4.77, 0.61, 45.56], [-5.73, 2.25, 42.48], [-4.77, 0.59, 40.96], [-5.73, 2.25, 39.45], [-4.77, 0.59, 36.38], [-5.73, 2.25, 34.86], [-4.77, 0.59, 33.34], [-5.72, 2.25, 30.25], [-4.77, 0.58, 28.74], [-5.72, 2.27, 27.23], [-4.77, -2.72, 48.6], [-5.73, -1.06, 47.08], [-4.77, -2.71, 45.56], [-5.73, -1.07, 42.48], [-4.77, -2.73, 40.96], [-5.73, -1.07, 39.45], [-4.77, -2.73, 36.38], [-5.73, -1.07, 34.86], [-4.77, -2.73, 33.34], [-5.72, -1.08, 30.25], [-4.76, -2.73, 28.73], [-5.72, -1.08, 27.23]], "relaxed_positions_A": [[-3.83, 0.0, 7.4], [-1.92, 1.11, 8.15], [-3.83, 2.21, 8.95], [-1.92, 1.11, 10.47], [-3.84, 2.22, 11.27], [-3.83, -0.0, 12.04], [-3.83, 2.21, 13.61], [-3.83, 0.0, 14.39], [-1.92, 1.11, 15.17], [-3.83, 0.0, 16.74], [-1.92, 1.11, 17.52], [-3.83, 2.21, 18.3], [-1.92, 1.11, 19.87], [-3.83, 2.21, 20.65], [-3.83, 0.0, 21.44], [-3.83, 2.21, 22.98], [-3.84, -0.0, 23.75], [-1.88, 1.12, 24.49], [-5.75, 3.32, 7.4], [-3.83, 4.43, 8.15], [-5.75, -1.11, 8.95], [-3.83, -2.21, 10.47], [-0.0, 2.22, 11.27], [-5.75, 3.32, 12.04], [0.0, 2.21, 13.61], [0.0, 0.0, 14.39], [-3.83, 4.43, 15.17], [0.0, 0.0, 16.74], [-3.83, -2.21, 17.52], [0.0, 2.21, 18.3], [-3.83, -2.21, 19.87], [-5.75, -1.11, 20.64], [-5.75, 3.31, 21.44], [0.0, 2.22, 22.94], [-5.75, -3.31, 23.75], [-3.87, -2.19, 24.49], [-1.91, 3.32, 7.4], [-5.75, 1.11, 8.15], [-1.92, 5.54, 8.95], [-5.75, 1.11, 10.47], [-1.92, -1.1, 11.27], [-1.92, 3.32, 12.04], [-1.92, 5.53, 13.61], [-1.92, 3.32, 14.39], [-5.75, 1.11, 15.17], [-1.92, 3.32, 16.74], [0.0, 4.43, 17.52], [-1.92, 5.53, 18.3], [-5.75, 1.11, 19.87], [-1.92, -1.11, 20.65], [-1.92, 3.32, 21.44], [-1.92, 5.53, 22.97], [-1.91, 3.32, 23.75], [-0.0, 4.39, 24.49], [-1.89, 2.26, 48.64], [-2.85, 3.92, 47.12], [-1.89, 2.26, 45.6], [-2.85, 3.9, 42.52], [-1.89, 2.24, 41.0], [-2.85, 3.9, 39.48], [-1.89, 2.24, 36.42], [-2.85, 3.9, 34.89], [-1.89, 2.24, 33.37], [-2.84, 3.9, 30.32], [-1.89, 2.23, 28.8], [-2.82, 3.88, 27.29], [-1.89, -1.07, 48.64], [-2.85, 0.6, 47.12], [-1.89, -1.06, 45.6], [-2.85, 0.58, 42.52], [-1.89, -1.08, 41.0], [-2.85, 0.58, 39.48], [-1.89, -1.08, 36.42], [-2.85, 0.58, 34.89], [-1.89, -1.08, 33.37], [-2.86, 0.57, 30.32], [-1.89, -1.08, 28.8], [-2.88, 0.57, 27.29], [-4.77, 0.59, 48.64], [-5.73, 2.26, 47.12], [-4.77, 0.6, 45.6], [-5.72, 2.24, 42.52], [-4.77, 0.58, 41.0], [-5.72, 2.24, 39.48], [-4.77, 0.58, 36.42], [-5.72, 2.24, 34.89], [-4.77, 0.58, 33.37], [-5.73, 2.25, 30.32], [-4.78, 0.59, 28.8], [-5.72, 2.27, 27.29], [-4.77, -2.73, 48.64], [-5.73, -1.06, 47.12], [-4.77, -2.72, 45.6], [-5.72, -1.08, 42.52], [-4.77, -2.74, 41.0], [-5.72, -1.08, 39.48], [-4.77, -2.74, 36.42], [-5.72, -1.08, 34.89], [-4.77, -2.74, 33.37], [-5.72, -1.08, 30.32], [-4.76, -2.73, 28.8], [-5.72, -1.08, 27.28]], "largest_force_eV_per_A": 0.056}, "notes_on_the_results": {"warnings": ["In the slab of WS₂, the elements' potentials have shifted from the bulk's by amounts that differ by 0.29 eV, and their mean places its edges."]}, "run_times": ["structure search with the learned potential PET-MAD and D3 (102 atoms): 141 s on 16 vCPUs (AMD EPYC).", "r²SCAN+rVV10 potentials and edges of a bulk crystal in our DFT code (3 atoms): 14 s on 16 vCPUs (AMD EPYC).", "HSE06 band edges of a bulk crystal in our DFT code (3 atoms): 74 s on 16 vCPUs (AMD EPYC).", "r²SCAN+rVV10 potentials and edges of a bulk crystal in our DFT code (6 atoms): 7 s on 16 vCPUs (AMD EPYC).", "HSE06 band edges of a bulk crystal in our DFT code (6 atoms): 10 s on 16 vCPUs (AMD EPYC).", "r²SCAN+rVV10 relaxation of a slab in our DFT code, 3 runs (54 to 102 atoms): 330 to 4,004 s each on 16 vCPUs (AMD EPYC, Intel Xeon).", "r²SCAN+rVV10 single point of a slab in our DFT code, 2 runs (54 to 102 atoms): 126 to 1,382 s each on 16 vCPUs (AMD EPYC).", "r²SCAN+rVV10 relaxation of a slab in our DFT code (48 atoms): 59 s on 16 vCPUs (AMD EPYC).", "r²SCAN+rVV10 single point of a slab in our DFT code (48 atoms): 30 s on 16 vCPUs (AMD EPYC)."]}